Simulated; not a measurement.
{"series": "Vacancies, alone or with a guest, diffusing along the coincidence interface of tetragonal WSi2(110) with Ti-terminated TiN(111)", "what_changes": "the moving element", "about": "These values are gathered from the members' own records, and the series may have further members that aren't given here. A pair of members is compared in the methods that have both. The methods disagree on it if two put it in opposite orders, each by more than any stated margin, and it's otherwise too close to tell if one is within that margin. Signs are counted likewise. A percentage is null where the mean size is within the margin. Agreement between methods doesn't show that they're right.", "quantities": [{"quantity": "migration barrier in the easiest direction, in eV", "methods_and_checks": ["r²SCAN forms and saddles in the DFT code, from a learned potential's search, with the other methods as single points on those structures, scaled to their own lattices. They're at 0 K, with one defect in a small periodic cell. Each migration barrier counts from the lowest state in its own cell, so an interface that binds the mover can have a higher one than the crystal and still carry more. A migration barrier leaves out the cost of forming the defect. Antisites weren't sought beside a guest, while one of the host's own defects stands for any small group that was found with that atom less or more. Guests weren't tried inside the liner or cap. This sort missed its lab check, of activation energies along wires' interfaces. Differences between liners or caps were off by 0.39 eV, or 128% of their measured size. Real liners and caps are often amorphous, and ours are crystals."], "members": [{"member": "B in place of Si, with one Si vacancy", "r²SCAN": 2.43, "PBEsol": 2.47, "RPBE": 2.25}, {"member": "C in place of Si, with one Si vacancy", "r²SCAN": 2.02, "PBEsol": 2.13, "RPBE": 1.96}, {"member": "Al in place of Si, with one Si vacancy", "r²SCAN": 2.12, "PBEsol": 1.99, "RPBE": 1.92}, {"member": "the Si vacancy", "r²SCAN": 1.79, "PBEsol": 1.7, "RPBE": 1.62}, {"member": "P in place of Si, with one Si vacancy", "r²SCAN": 2.71, "PBEsol": 2.63, "RPBE": 2.48}, {"member": "S in place of Si, with one Si vacancy", "r²SCAN": 3.54, "PBEsol": 3.24, "RPBE": 3.21}, {"member": "Cl in place of Si, with one Si vacancy", "r²SCAN": 4.14, "PBEsol": 3.73, "RPBE": 3.64}, {"member": "Cu in place of Si, with one Si vacancy", "r²SCAN": 1.81, "PBEsol": 1.77, "RPBE": 1.68}, {"member": "As in place of Si, with one Si vacancy", "r²SCAN": 2.25, "PBEsol": 2.14, "RPBE": 2.04}, {"member": "Sb in place of Si, with one Si vacancy", "r²SCAN": 2.63, "PBEsol": 2.62, "RPBE": 2.44}, {"member": "the W vacancy", "r²SCAN": 4.36, "PBEsol": 4.08, "RPBE": 3.89}], "agreement": {"margin": 0.05, "all methods": {"on_each_member's_sign": {"agree": 11, "disagree": 0}, "on_each_pair's_order": {"agree": 51, "disagree": 1, "too_close_to_tell": 3}}, "PBEsol against r²SCAN": {"on_each_member's_sign": {"agree": 11, "disagree": 0}, "on_each_pair's_order": {"agree": 51, "disagree": 1, "too_close_to_tell": 3}, "mean_difference": -0.118, "mean_absolute_difference_as_percent_of_the_mean_size": 5.4, "mean_absolute_difference_in_changes_between_members_as_percent_of_their_mean_size": 17.6}, "RPBE against r²SCAN": {"on_each_member's_sign": {"agree": 11, "disagree": 0}, "on_each_pair's_order": {"agree": 52, "disagree": 0, "too_close_to_tell": 3}, "mean_difference": -0.243, "mean_absolute_difference_as_percent_of_the_mean_size": 9.0, "mean_absolute_difference_in_changes_between_members_as_percent_of_their_mean_size": 14.7}}}, {"quantity": "segregation energy of the lowest state, in eV (negative where it's bound)", "methods_and_checks": ["r²SCAN forms and saddles in the DFT code, from a learned potential's search, with the other methods as single points on those structures, scaled to their own lattices. They're at 0 K, with one defect in a small periodic cell. Each migration barrier counts from the lowest state in its own cell, so an interface that binds the mover can have a higher one than the crystal and still carry more. A migration barrier leaves out the cost of forming the defect. Antisites weren't sought beside a guest, while one of the host's own defects stands for any small group that was found with that atom less or more. Guests weren't tried inside the liner or cap. This sort missed its lab check, of activation energies along wires' interfaces. Differences between liners or caps were off by 0.39 eV, or 128% of their measured size. Real liners and caps are often amorphous, and ours are crystals. The perfect crystal's energy, from which a segregation energy counts, is corrected to a cell of 432 sites, by a method's own change there, or else by that of r²SCAN (or RPBE, for RPBE+D4). In MoSi2 and WSi2 a defect's energy can converge slowly with the cell's size. So a weak binding's sign may differ at a lower coverage. "], "members": [{"member": "B in place of Si, with one Si vacancy", "r²SCAN": -1.39, "PBEsol": -1.16, "RPBE": -1.16}, {"member": "C in place of Si, with one Si vacancy", "r²SCAN": -1.3, "PBEsol": -1.22, "RPBE": -1.07}, {"member": "Al in place of Si, with one Si vacancy", "r²SCAN": -0.47, "PBEsol": -0.37, "RPBE": -0.36}, {"member": "the Si vacancy", "r²SCAN": -0.67, "PBEsol": -0.56, "RPBE": -0.54}, {"member": "P in place of Si, with one Si vacancy", "r²SCAN": -1.26, "PBEsol": -1.17, "RPBE": -1.13}, {"member": "S in place of Si, with one Si vacancy", "r²SCAN": -2.02, "PBEsol": -1.77, "RPBE": -1.85}, {"member": "Cl in place of Si, with one Si vacancy", "r²SCAN": -2.47, "PBEsol": -2.3, "RPBE": -2.21}, {"member": "Cu in place of Si, with one Si vacancy", "r²SCAN": -0.64, "PBEsol": -0.47, "RPBE": -0.47}, {"member": "As in place of Si, with one Si vacancy", "r²SCAN": -1.05, "PBEsol": -0.91, "RPBE": -0.89}, {"member": "Sb in place of Si, with one Si vacancy", "r²SCAN": -1.11, "PBEsol": -1.08, "RPBE": -1.0}, {"member": "the W vacancy", "r²SCAN": -1.78, "PBEsol": -1.56, "RPBE": -1.5}], "agreement": {"margin": 0.05, "all methods": {"on_each_member's_sign": {"agree": 11, "disagree": 0}, "on_each_pair's_order": {"agree": 51, "disagree": 1, "too_close_to_tell": 3}}, "PBEsol against r²SCAN": {"on_each_member's_sign": {"agree": 11, "disagree": 0}, "on_each_pair's_order": {"agree": 51, "disagree": 1, "too_close_to_tell": 3}, "mean_difference": 0.145, "mean_absolute_difference_as_percent_of_the_mean_size": 11.2, "mean_absolute_difference_in_changes_between_members_as_percent_of_their_mean_size": 11.6}, "RPBE against r²SCAN": {"on_each_member's_sign": {"agree": 11, "disagree": 0}, "on_each_pair's_order": {"agree": 52, "disagree": 0, "too_close_to_tell": 3}, "mean_difference": 0.18, "mean_absolute_difference_as_percent_of_the_mean_size": 14.0, "mean_absolute_difference_in_changes_between_members_as_percent_of_their_mean_size": 9.9}}}, {"quantity": "migration barrier in the easiest direction less the perfect crystal's, in eV", "methods_and_checks": ["r²SCAN forms and saddles in the DFT code, from a learned potential's search, with the other methods as single points on those structures, scaled to their own lattices. They're at 0 K, with one defect in a small periodic cell. Each migration barrier counts from the lowest state in its own cell, so an interface that binds the mover can have a higher one than the crystal and still carry more. A migration barrier leaves out the cost of forming the defect. Antisites weren't sought beside a guest, while one of the host's own defects stands for any small group that was found with that atom less or more. Guests weren't tried inside the liner or cap. This sort missed its lab check, of activation energies along wires' interfaces. Differences between liners or caps were off by 0.39 eV, or 128% of their measured size. Real liners and caps are often amorphous, and ours are crystals."], "members": [{"member": "B in place of Si, with one Si vacancy", "r²SCAN": 1.73, "PBEsol": 1.78, "RPBE": 1.61}, {"member": "C in place of Si, with one Si vacancy", "r²SCAN": 0.29, "PBEsol": 0.2, "RPBE": 0.17}, {"member": "Al in place of Si, with one Si vacancy", "r²SCAN": 1.45, "PBEsol": 1.32, "RPBE": 1.3}, {"member": "the Si vacancy", "r²SCAN": 1.11, "PBEsol": 1.03, "RPBE": 1.0}, {"member": "P in place of Si, with one Si vacancy", "r²SCAN": 1.73, "PBEsol": 1.67, "RPBE": 1.59}, {"member": "S in place of Si, with one Si vacancy", "r²SCAN": 2.26, "PBEsol": 2.02, "RPBE": 2.04}, {"member": "Cl in place of Si, with one Si vacancy", "r²SCAN": 2.58, "PBEsol": 2.36, "RPBE": 2.28}, {"member": "Cu in place of Si, with one Si vacancy", "r²SCAN": 1.24, "PBEsol": 1.12, "RPBE": 1.13}, {"member": "As in place of Si, with one Si vacancy", "r²SCAN": 1.25, "PBEsol": 1.15, "RPBE": 1.13}, {"member": "Sb in place of Si, with one Si vacancy", "r²SCAN": 1.57, "PBEsol": 1.56, "RPBE": 1.46}, {"member": "the W vacancy", "r²SCAN": -2.04, "PBEsol": -1.95, "RPBE": -1.85}], "agreement": {"margin": 0.05, "all methods": {"on_each_member's_sign": {"agree": 11, "disagree": 0}, "on_each_pair's_order": {"agree": 53, "disagree": 0, "too_close_to_tell": 2}}, "PBEsol against r²SCAN": {"on_each_member's_sign": {"agree": 11, "disagree": 0}, "on_each_pair's_order": {"agree": 53, "disagree": 0, "too_close_to_tell": 2}, "mean_difference": -0.0827, "mean_absolute_difference_as_percent_of_the_mean_size": 6.9, "mean_absolute_difference_in_changes_between_members_as_percent_of_their_mean_size": 9.5}, "RPBE against r²SCAN": {"on_each_member's_sign": {"agree": 11, "disagree": 0}, "on_each_pair's_order": {"agree": 53, "disagree": 0, "too_close_to_tell": 2}, "mean_difference": -0.119, "mean_absolute_difference_as_percent_of_the_mean_size": 9.8, "mean_absolute_difference_in_changes_between_members_as_percent_of_their_mean_size": 9.0}}}, {"quantity": "activation energy of that mover's dilute flux in the easiest direction less the perfect crystal's, in eV (with the segregation energy counted)", "methods_and_checks": ["r²SCAN forms and saddles in the DFT code, from a learned potential's search, with the other methods as single points on those structures, scaled to their own lattices. They're at 0 K, with one defect in a small periodic cell. Each migration barrier counts from the lowest state in its own cell, so an interface that binds the mover can have a higher one than the crystal and still carry more. A migration barrier leaves out the cost of forming the defect. Antisites weren't sought beside a guest, while one of the host's own defects stands for any small group that was found with that atom less or more. Guests weren't tried inside the liner or cap. This sort missed its lab check, of activation energies along wires' interfaces. Differences between liners or caps were off by 0.39 eV, or 128% of their measured size. Real liners and caps are often amorphous, and ours are crystals. The perfect crystal's energy, from which a segregation energy counts, is corrected to a cell of 432 sites, by a method's own change there, or else by that of r²SCAN (or RPBE, for RPBE+D4). In MoSi2 and WSi2 a defect's energy can converge slowly with the cell's size. So a weak binding's sign may differ at a lower coverage. "], "members": [{"member": "B in place of Si, with one Si vacancy", "r²SCAN": 0.34, "PBEsol": 0.62, "RPBE": 0.45}, {"member": "C in place of Si, with one Si vacancy", "r²SCAN": -1.01, "PBEsol": -1.01, "RPBE": -0.9}, {"member": "Al in place of Si, with one Si vacancy", "r²SCAN": 0.98, "PBEsol": 0.96, "RPBE": 0.95}, {"member": "the Si vacancy", "r²SCAN": 0.44, "PBEsol": 0.47, "RPBE": 0.46}, {"member": "P in place of Si, with one Si vacancy", "r²SCAN": 0.47, "PBEsol": 0.5, "RPBE": 0.45}, {"member": "S in place of Si, with one Si vacancy", "r²SCAN": 0.24, "PBEsol": 0.24, "RPBE": 0.2}, {"member": "Cl in place of Si, with one Si vacancy", "r²SCAN": 0.11, "PBEsol": 0.06, "RPBE": 0.07}, {"member": "Cu in place of Si, with one Si vacancy", "r²SCAN": 0.6, "PBEsol": 0.65, "RPBE": 0.66}, {"member": "As in place of Si, with one Si vacancy", "r²SCAN": 0.2, "PBEsol": 0.24, "RPBE": 0.24}, {"member": "Sb in place of Si, with one Si vacancy", "r²SCAN": 0.46, "PBEsol": 0.47, "RPBE": 0.46}, {"member": "the W vacancy", "r²SCAN": -3.82, "PBEsol": -3.51, "RPBE": -3.35}], "agreement": {"margin": 0.05, "all methods": {"on_each_member's_sign": {"agree": 11, "disagree": 0}, "on_each_pair's_order": {"agree": 47, "disagree": 3, "too_close_to_tell": 5}}, "PBEsol against r²SCAN": {"on_each_member's_sign": {"agree": 11, "disagree": 0}, "on_each_pair's_order": {"agree": 47, "disagree": 3, "too_close_to_tell": 5}, "mean_difference": 0.0618, "mean_absolute_difference_as_percent_of_the_mean_size": 9.5, "mean_absolute_difference_in_changes_between_members_as_percent_of_their_mean_size": 10.1}, "RPBE against r²SCAN": {"on_each_member's_sign": {"agree": 11, "disagree": 0}, "on_each_pair's_order": {"agree": 48, "disagree": 0, "too_close_to_tell": 7}, "mean_difference": 0.0618, "mean_absolute_difference_as_percent_of_the_mean_size": 10.8, "mean_absolute_difference_in_changes_between_members_as_percent_of_their_mean_size": 11.7}}}]}